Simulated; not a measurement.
{"property": "how strain changes a point defect's energies", "host": "silicon", "formula": "Si", "defect": "In on a site of Si paired with Sb on a site of Si", "symbol": "In_Si–Sb_Si", "method": "Plane-wave PAW DFT, in a supercell of 256 sites with one k-point away from Γ, Gaussian smearing of 0.01 eV and no symmetry, at 0 K and without vibrations, dispersion or spin–orbit coupling. Each charge starts from its own lowest site, structure and spin, which a search of many sites, rebonded shapes and random moves had found in r²SCAN and HSE06, without strain and with an older build. HSE06 relaxed the atoms to 0.005 eV/Å without strain, and to 0.01 at each strain of the series. DD-r²SCAN and r²SCAN each moved the atoms again, without strain. Each method has its own lattice and elastic constants, and its cutoff's middle is 390 eV in HSE06, 450 eV in DD-r²SCAN and 450 eV in r²SCAN. DD-r²SCAN is a dielectric-dependent global hybrid on r²SCAN, whose 8.5% of exact exchange is the inverse of r²SCAN's optical permittivity. G₀W₀ gives only the slope of the host's gap, on r²SCAN's orbitals and lattice and among 6×6×6 k-points, and warned that its gap or screening isn't converged. Each relaxed cell was searched for lower electronic states. A strained one starts from the unstrained structure and magnetic order, so another form may come lower under strain. Dipoles come from the stress less the perfect supercell's, averaged over the defect's own symmetry.", "known_error": "Against measurements, and as a share of their mean size, HSE06 missed the volumes of 12 dopants in Si, Ge, GaAs and diamond by 20% on average, the pressure shifts of 16 levels in Si, Ge, GaAs and InP by 19%, and the traceless dipoles of 6 defects in Si and diamond by 26%, with every clear sign right. Most of those levels' shifts are largely the band's own. No other host was checked, and so no oxide or nitride.", "definitions": "Strain and stress are positive in tension. The conventional cell's a lies along x and its b in the plane of x and y, and tensors are listed as xx, yy, zz, yz, xz and xy. The elastic dipole is minus the formation energy's slope in the strain, with the atoms' chemical potentials fixed. The relaxation volume is that energy's slope in the pressure, where 1 Å³ is 6.24 meV/GPa. It's the crystal's change of volume at a fixed number of sites. An atom's listed neighbours are only its nearest, and may leave out bonds that are over about a tenth longer. Under biaxial strain the crystal is a film on the named plane with a free face, and under uniaxial stress a bar along the named direction with free sides, both by linear elasticity. Slopes are for the printed orientation under each equivalent plane or direction. The series takes at each sign the one that lowers the energy most, as if the defect could turn.", "notes": [], "host_crystal": {"space_group": "Fd-3m", "a_b_c_Å": {"HSE06": [5.439, 5.439, 5.439], "DD-r²SCAN": [5.438, 5.438, 5.438], "r²SCAN": [5.444, 5.444, 5.444]}, "volume_per_atom_Å3": {"HSE06": 20.11, "DD-r²SCAN": 20.1, "r²SCAN": 20.17}, "bulk_modulus_GPa": {"HSE06": 98, "DD-r²SCAN": 99, "r²SCAN": 97}, "elastic_constants_in_HSE06_GPa": {"C11": 169, "C12": 63, "C44": 81}, "band_gap_eV": {"HSE06": 1.14, "DD-r²SCAN": 1.13, "r²SCAN": 0.77}, "gap_under_pressure_meV_per_GPa": {"HSE06": -17.8, "DD-r²SCAN": -17.0, "r²SCAN": -17.7, "G₀W₀": -15.4}}, "states": [{"charge": 0, "net_spin_μB": 0, "structure_in_HSE06": {"point_group_within_0.04_Å": "3m", "in_words": "One Sb has 3 Si at 2.53 Å and 1 In at 2.73 Å, and lies on a site of Si, which in the perfect crystal has 4 neighbours at a mean 2.35 Å. One In has 3 Si at 2.50 Å and 1 Sb at 2.73 Å, and lies 0.29 Å from a site of Si, which in the perfect crystal has 4 neighbours at a mean 2.35 Å.", "nearest_atoms_Å": ["In -0.79 0.79 0.79", "Sb 0.79 -0.79 -0.79", "Si 0.86 2.11 2.11", "Si -2.11 2.11 -0.86", "Si -2.11 -0.86 2.11", "Si -0.72 -2.23 -2.23", "Si 2.23 0.72 -2.23", "Si 2.23 -2.23 0.72"]}, "Bader_charges_and_volumes_in_HSE06": "Sb -0.44 e and 30.8 Å³; In +0.32 e and 23.1 Å³", "elastic_dipole_eV": {"HSE06": [13.8, 13.8, 13.8, -0.5, 0.5, 0.5], "DD-r²SCAN": [13.9, 13.9, 13.9, -0.5, 0.5, 0.5], "r²SCAN": [13.8, 13.8, 13.8, -0.5, 0.5, 0.5]}, "relaxation_volume_Å3": {"HSE06": 22.6, "DD-r²SCAN": 22.6, "r²SCAN": 22.8}, "slopes_of_the_formation_energy": {"meV_per_%_of_biaxial_strain": {"(0 0 1), (0 1 0), (1 0 0)": {"HSE06": -174, "DD-r²SCAN": -176, "r²SCAN": -175}}, "meV_per_%_of_strain_under_uniaxial_stress": {"[1 1 0], [1 0 1], [0 1 -1]": {"HSE06": -86, "DD-r²SCAN": -88, "r²SCAN": -87}, "[1 -1 0], [1 0 -1], [0 1 1]": {"HSE06": -76, "DD-r²SCAN": -78, "r²SCAN": -77}}}}], "agreement_of_the_methods": "Each of the defect's volumes and slopes has 3 methods. Of the 4 that aren't close to zero, they agree on every sign, and their range is a median 2% of the largest size.", "series_in_HSE06": {"hydrostatic_pressure": {"volume_change_%": [-1.5, 0.0, 1.5], "pressure_GPa": [1.52, 0.0, -1.42], "band_gap_eV": [1.109, 1.136, 1.162], "charge_0": {"change_in_formation_energy_meV": [210, 0, -205], "mean_distance_from_Sb_to_its_3_nearest_Si_Å": [2.52, 2.531, 2.541], "mean_distance_from_In_to_its_3_nearest_Si_Å": [2.486, 2.496, 2.507]}}, "biaxial_strain_on_(0 0 1)_unless_another_is_named": {"strain_%": [-2.0, -1.0, 0.0, 1.0, 2.0], "stress_GPa": [-3.92, -1.9, 0.0, 1.8, 3.49], "volume_change_per_unit_strain": 1.26, "band_gap_eV": [0.89, 1.015, 1.136, 0.965, 0.799], "charge_0": {"change_in_formation_energy_meV": [346, 173, 0, -174, -348], "mean_distance_from_Sb_to_its_3_nearest_Si_Å": [2.513, 2.522, 2.531, 2.54, 2.549], "mean_distance_from_In_to_its_3_nearest_Si_Å": [2.48, 2.488, 2.496, 2.505, 2.515]}}, "uniaxial_stress_along_[1 1 0]_unless_another_is_named": {"strain_%": [-1.0, 0.0, 1.0], "stress_GPa": [-1.76, 0.0, 1.7], "volume_change_per_unit_strain": 0.59, "band_gap_eV": [1.027, 1.136, 1.048], "charge_0": {"direction": ["[1 -1 0]", null, "[1 1 0]"], "change_in_formation_energy_meV": [75, 0, -87], "mean_distance_from_Sb_to_its_3_nearest_Si_Å": [2.528, 2.531, 2.536], "mean_distance_from_In_to_its_3_nearest_Si_Å": [2.494, 2.496, 2.502]}}}, "run_times": ["HSE06 relaxation and search for lower states of the perfect supercell, in the DFT code (256 atoms): 30 s on one H200.", "HSE06 relaxation and search for lower states, in the DFT code (256 atoms): 38 s on one H100.", "HSE06 relaxations and searches for lower states under strain of the perfect supercell, in the DFT code, 2 runs (256 atoms): 59 to 105 s each on one H100.", "HSE06 relaxations and searches for lower states under strain of the perfect supercell, in the DFT code, 2 runs (256 atoms): 61 to 65 s each on one H200.", "HSE06 relaxations and searches for lower states under strain, in the DFT code (256 atoms): 274 s on one H100.", "DD-r²SCAN relaxation and search for lower states of the perfect supercell, in the DFT code (256 atoms): 47 s on one H200.", "DD-r²SCAN relaxation and search for lower states, in the DFT code (256 atoms): 51 s on one H100.", "r²SCAN relaxation and search for lower states of the perfect supercell, in the DFT code (256 atoms): 158 s on 16 vCPUs (AMD EPYC).", "r²SCAN relaxation and search for lower states, in the DFT code (256 atoms): 125 s on 16 vCPUs (AMD EPYC)."]}